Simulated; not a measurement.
{"series": "Single impacts of H on Si(100)-(2×1), with one F on each dimer atom, along the normal, aimed at a point 0.1 Å from the highest Si atom", "what_changes": "the impact's energy", "about": "These values are gathered from the members' own records, and the series may have further members that aren't given here. A pair of members is compared in the methods that have both. The methods disagree on it if two put it in opposite orders, each by more than any stated margin, and it's otherwise too close to tell if one is within that margin. Signs are counted likewise. A percentage is null where the mean size is within the margin. Agreement between methods doesn't show that they're right.", "quantities": [{"quantity": "the greatest kinetic energy of any of the slab's atoms, in eV", "methods_and_checks": ["Each value is from one trajectory of a neutral atom into a slab at rest, by Born–Oppenheimer dynamics in VASP in the functional that is named. It hasn't been checked against measurements."], "members": [{"member": "5 eV", "note": "Its own record lists a doubt.", "r²SCAN": 0.45}, {"member": "25 eV", "note": "Its own record lists a doubt.", "r²SCAN": 2.27}]}, {"quantity": "the potential energy at the step with the greatest force on the projectile, in eV", "methods_and_checks": ["Single points in VASP on structures from one r²SCAN trajectory for each member, counted from the slab at rest and the projectile far away. All the methods share those structures, and what an impact leaves is partly chance, so their agreement doesn't make a jump between members a trend. No such energy has been checked against a measurement."], "members": [{"member": "5 eV", "note": "Its own record lists a doubt.", "r²SCAN": 3.27, "r²SCAN+rVV10": 3.24, "PBEsol": 2.98, "RPBE": 3.26}, {"member": "25 eV", "note": "Its own record lists a doubt.", "r²SCAN": 18.78, "r²SCAN+rVV10": 18.74, "PBEsol": 18.42, "RPBE": 18.84}], "agreement": {"margin": 0.2, "all methods": {"on_each_member's_sign": {"agree": 2, "disagree": 0}, "on_each_pair's_order": {"agree": 1, "disagree": 0}}, "r²SCAN+rVV10 against r²SCAN": {"on_each_member's_sign": {"agree": 2, "disagree": 0}, "on_each_pair's_order": {"agree": 1, "disagree": 0}, "mean_difference": -0.035, "mean_absolute_difference_as_percent_of_the_mean_size": 0.3, "mean_absolute_difference_in_changes_between_members_as_percent_of_their_mean_size": 0.1}, "PBEsol against r²SCAN": {"on_each_member's_sign": {"agree": 2, "disagree": 0}, "on_each_pair's_order": {"agree": 1, "disagree": 0}, "mean_difference": -0.325, "mean_absolute_difference_as_percent_of_the_mean_size": 2.9, "mean_absolute_difference_in_changes_between_members_as_percent_of_their_mean_size": 0.5}, "RPBE against r²SCAN": {"on_each_member's_sign": {"agree": 2, "disagree": 0}, "on_each_pair's_order": {"agree": 1, "disagree": 0}, "mean_difference": 0.025, "mean_absolute_difference_as_percent_of_the_mean_size": 0.3, "mean_absolute_difference_in_changes_between_members_as_percent_of_their_mean_size": 0.5}}}]}